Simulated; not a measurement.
{"material": "P4/nmm SnO(001) on I4/mmm Ca₂ZnN₂(001)", "family": "junctions of semiconductors and insulators", "design": {"substrate": "Ca2ZnN2", "film": "SnO", "fit": 1}, "method": "One abrupt interface between two stoichiometric slabs in vacuum, at 0 K, with the film strained to the substrate. Indices are on the axes of each space group's standard setting. Each crystal was relaxed beforehand in r²SCAN+rVV10 in VASP. The learned potential PET-MAD ranked its faces and endings, and with D3 chose the arrangement, and but for magnetic metals and some other magnets set the film's thinning and inner displacements and each slab's far face, which DFT holds as they are. r²SCAN+rVV10 in our DFT code (PAW, 480 eV, dipole correction) relaxed up to 6 Å on each side of the interface, and the same atoms of each slab alone, for up to three pairs of endings. The values are those of the pair with the highest work of separation less the cost of its two cuts, which is the potential's less what the bare slabs gain in DFT. Band edges are those of the unstrained bulk crystals in HSE06, plus any spin–orbit shift from r²SCAN in VASP, lined up by the atoms' potentials in each slab's middle, and followed to the interface along any field there.", "check_against_measurements": {"summary": "The valence offsets were compared with published measurements on 103 pairs, whatever face was measured, and the conduction offsets on 40, many of them derived from measured gaps. They were 0.91 and 0.93 eV off (root mean square). Half of the valence offsets were within 0.38 eV, but 19 missed by over 1 eV, and the worst by 3.9 eV. Sorted afterwards, those with a face that is said to be made neutral by a partly filled plane, or with a warning of a field, did no better than predicting no change, and those with a gap of over 6 eV were about 1.2 eV off. The work and the dipole are unchecked. About a fifth of the library was added after this comparison: most of its magnets, ordered alloys and semimetals, every crystal of over 24 atoms, and those with Pr, Nd or a noble gas.", "properties": {"valence offset": {"bar": "missed, with a mean error in a change of 0.92 eV, against a bar of 0.35 and 1.76 for predicting no change", "least_change_taken_as_resolved": "0.95 eV"}, "conduction offset": {"bar": "missed, with a mean error in a change of 0.70 eV, against a bar of 0.35 and 1.42 for predicting no change", "least_change_taken_as_resolved": "0.95 eV"}}}, "known_limit": "Our DFT code often warns that a k-mesh, which is shifted off Γ, lacks the crystal's symmetry. For 107 bulk crystals with that warning, the HSE06 gaps were within 0.1 eV of VASP's. Its effect on the slabs is untested.", "warnings": ["Nothing tests how far the two crystals would react in time, or whether this interface could be grown. Other faces, endings or oxygen contents can give very different values."], "caution": "Some of these results are doubtful; see the notes after them.", "substrate": {"formula": "Ca2ZnN2", "space_group": "I4/mmm", "lattice_lengths_A": [3.563, 3.563, 12.53], "face": "(001)", "cells_in_the_ending": 1, "outer_planes_before_relaxing": "CaN, Zn at 2.0 Å", "on_the_relaxed_bare_face": "each element's outermost atom lies at a depth of 0.0 Å for Ca, 0.2 Å for N and 2.0 Å for Zn", "hse06_gap_eV": 1.6, "r2scan_rvv10_gap_without_spin_orbit_coupling_eV": 0.94, "spin_orbit_coupling_included": true, "bare_ionisation_energy_eV": 2.53, "bare_electron_affinity_eV": 0.93}, "film": {"formula": "SnO", "space_group": "P4/nmm", "lattice_lengths_A": [3.797, 3.797, 4.771], "face": "(001)", "cells_in_the_ending": 1, "outer_planes_before_relaxing": "Sn, O₂ at 1.2 Å, Sn at 2.3 Å", "on_the_relaxed_bare_face": "each element's outermost atom lies at a depth of 0.0 Å for Sn and 1.1 Å for O", "note": "The lattice lengths are the unstrained crystal's, and the bare levels the strained film's.", "hse06_gap_eV": 0.24, "r2scan_rvv10_gap_without_spin_orbit_coupling_eV": -0.01, "spin_orbit_coupling_included": true, "bare_ionisation_energy_eV": 4.25, "bare_electron_affinity_eV": 4.01}, "fit": "4 cells of SnO(001) on 5 of Ca₂ZnN₂(001), with [010] along [2-10], in 63.5 Å² and 180 atoms; the film is strained by +4.9% and +4.9% in the plane and −2.3% along its normal", "values": {"valence_offset_eV": -0.16, "conduction_offset_eV": -1.51, "work_of_separation_J_per_m2": 0.38, "shortest_distance_across_A": 3.54, "interface_dipole_eV": 1.57, "alignment": "staggered (type II), with the lower conduction edge in SnO and the higher valence edge in Ca₂ZnN₂"}, "standard_errors": {"valence_offset_eV": 0.2, "conduction_offset_eV": 0.2, "interface_dipole_eV": 0.2}, "definitions": {"valence_offset_eV": "The film's valence edge less the substrate's.", "conduction_offset_eV": "The film's conduction edge less the substrate's.", "work_of_separation_J_per_m2": "The energy to part the interface into two relaxed slabs, with the film still strained.", "shortest_distance_across_A": "The shortest distance between an atom of the substrate and one of the film.", "interface_dipole_eV": "How far joining raises the film's levels against the substrate's, from where a common vacuum level puts them.", "standard_errors": "Rough allowances for tied endings, a field in a slab, charge in r²SCAN's bands or a semimetal's gap on the k-mesh. They aren't statistical, and leave out the method's own error."}, "search": ["the learned potential PET-MAD, with D3's dispersion, relaxed 32 placings, and has a work of separation of 0.41 J/m² for this one", "Ca₂ZnN₂ ends, before relaxing and in one cell of its face, in CaN, Zn at 2.0 Å", "SnO ends, before relaxing and in one cell of its face, in Sn, O₂ at 1.2 Å, Sn at 2.3 Å"], "other_endings": [], "bonding": "shortest distance across 3.54 Å (Sn–Ca, the film's atom first); contacts within 1.17 times their covalent radii and 0.7 Å of both atoms' shortest: Sn–Ca 6.3 per nm² at 3.54–3.59 Å", "structure": {"cell_A": [[3.563, 7.127, 0.0], [-7.127, 3.563, 0.0], [0.0, 0.0, 60.48]], "symbols": "Ca N Zn N Ca Ca N Zn N Ca Ca N Zn N Ca Ca N Zn N Ca Ca N Zn N Ca Ca N Zn N Ca Ca N Zn N Ca Ca N Zn N Ca Ca N Zn N Ca Ca N Zn N Ca Ca N Zn N Ca Ca N Zn N Ca Ca N Zn N Ca Ca N Zn N Ca Ca N Zn N Ca Ca N Zn N Ca Ca N Zn N Ca Ca N Zn N Ca Ca N Zn N Ca Ca N Zn N Ca Sn O O Sn Sn O O Sn Sn O O Sn Sn O O Sn Sn O O Sn Sn O O Sn Sn O O Sn Sn O O Sn Sn O O Sn Sn O O Sn Sn O O Sn Sn O O Sn Sn O O Sn Sn O O Sn Sn O O Sn Sn O O Sn Sn O O Sn Sn O O Sn Sn O O Sn Sn O O Sn", "substrate_atoms": 100, "positions_from_the_learned_potential_A": [[-3.56, 3.56, 6.53], [-1.78, 5.35, 6.77], [-1.78, 5.35, 8.59], [-1.78, 5.34, 10.41], [-3.56, 3.56, 10.62], [-1.78, 5.34, 12.78], [-0.0, 7.13, 13.0], [-3.56, 3.56, 14.82], [-3.56, 3.56, 16.65], [-1.78, 5.34, 16.86], [-3.56, 3.56, 19.05], [-1.78, 5.34, 19.26], [-1.78, 5.34, 21.09], [-1.78, 5.34, 22.91], [-3.56, 3.56, 23.13], [-1.78, 5.34, 25.3], [-0.0, 7.13, 25.48], [-3.58, 3.57, 27.31], [-3.6, 3.56, 29.12], [-1.78, 5.35, 29.45], [-3.56, 7.13, 6.53], [-1.78, 8.91, 6.77], [-1.78, 8.91, 8.59], [-1.78, 8.91, 10.41], [-3.56, 7.13, 10.62], [-1.78, 8.91, 12.78], [-3.56, 3.56, 13.0], [-3.56, 7.13, 14.82], [-3.56, 7.13, 16.65], [-1.78, 8.91, 16.86], [-3.56, 7.13, 19.05], [-1.78, 8.91, 19.26], [-1.78, 8.91, 21.09], [-1.78, 8.91, 22.91], [-3.56, 7.13, 23.13], [-1.78, 8.91, 25.3], [-3.56, 3.56, 25.48], [-3.56, 7.11, 27.31], [-3.56, 7.1, 29.12], [-1.79, 8.89, 29.39], [-7.13, 3.56, 6.53], [-5.35, 5.35, 6.77], [-5.34, 5.35, 8.59], [-5.34, 5.34, 10.41], [-3.56, 10.69, 10.62], [-5.34, 5.34, 12.78], [-3.56, 7.13, 13.0], [-7.13, 3.56, 14.82], [-7.13, 3.56, 16.65], [-5.34, 5.34, 16.86], [-7.13, 3.56, 19.05], [-5.34, 5.34, 19.26], [-5.34, 5.34, 21.09], [-5.34, 5.34, 22.91], [-7.13, 3.56, 23.13], [-5.35, 5.34, 25.3], [-3.56, 7.13, 25.48], [3.54, 7.12, 27.31], [3.53, 7.1, 29.12], [-5.38, 5.31, 29.44], [0.0, 3.56, 6.53], [1.78, 5.35, 6.77], [1.78, 5.35, 8.59], [1.78, 5.34, 10.41], [0.0, 3.56, 10.62], [1.78, 5.34, 12.78], [3.56, 7.13, 13.0], [0.0, 3.56, 14.82], [0.0, 3.56, 16.65], [1.78, 5.34, 16.86], [0.0, 3.56, 19.05], [1.78, 5.34, 19.26], [1.78, 5.34, 21.09], [1.78, 5.34, 22.91], [0.0, 3.56, 23.13], [1.78, 5.34, 25.3], [-0.0, 0.0, 25.48], [-0.01, 3.56, 27.33], [-0.02, 3.55, 29.14], [1.79, 5.31, 29.45], [0.0, 7.13, 6.53], [-1.78, 1.78, 6.77], [-1.78, 1.78, 8.59], [-1.78, 1.78, 10.41], [0.0, 7.13, 10.62], [-1.78, 1.78, 12.78], [-0.0, 3.56, 13.0], [0.0, 7.13, 14.82], [0.0, 7.13, 16.65], [-1.78, 1.78, 16.86], [0.0, 7.13, 19.05], [-1.78, 1.78, 19.26], [-1.78, 1.78, 21.09], [-1.78, 1.78, 22.91], [0.0, 7.13, 23.13], [-1.78, 1.78, 25.3], [0.0, 3.56, 25.5], [0.0, 7.13, 27.31], [-0.0, 7.13, 29.12], [-1.82, 1.78, 29.44], [-0.1, 3.54, 53.95], [-1.0, 1.76, 52.86], [-5.45, 6.21, 52.86], [-6.34, 4.44, 51.76], [-0.11, 3.53, 49.1], [-1.0, 1.75, 48.01], [-5.45, 6.2, 48.0], [-6.34, 4.42, 46.91], [-0.11, 3.53, 44.44], [-1.0, 1.75, 43.35], [-5.45, 6.2, 43.35], [-6.34, 4.42, 42.25], [-0.11, 3.53, 39.78], [-1.0, 1.75, 38.69], [-5.45, 6.2, 38.69], [-6.34, 4.42, 37.6], [-0.1, 3.54, 35.02], [-0.98, 1.75, 33.9], [-5.44, 6.23, 33.89], [-6.33, 4.44, 32.83], [1.68, 7.11, 53.95], [0.78, 5.33, 52.86], [-3.67, 9.78, 52.86], [-4.56, 8.0, 51.76], [1.67, 7.09, 49.1], [0.78, 5.31, 48.01], [-3.67, 9.76, 48.0], [-4.56, 7.98, 46.91], [1.67, 7.09, 44.44], [0.78, 5.31, 43.35], [-3.67, 9.76, 43.35], [-4.56, 7.98, 42.25], [1.67, 7.09, 39.78], [0.78, 5.31, 38.69], [-3.67, 9.76, 38.69], [-4.56, 7.98, 37.6], [1.68, 7.1, 35.0], [0.77, 5.33, 33.9], [-3.66, 9.79, 33.87], [-4.57, 8.0, 32.83], [-3.67, 5.33, 53.95], [-4.56, 3.54, 52.86], [-1.89, 4.43, 52.86], [-2.78, 2.65, 51.76], [-3.67, 5.31, 49.1], [-4.56, 3.53, 48.01], [-1.89, 4.42, 48.0], [-2.78, 2.64, 46.91], [-3.67, 5.31, 44.44], [-4.56, 3.53, 43.35], [-1.89, 4.42, 43.35], [-2.78, 2.64, 42.25], [-3.67, 5.31, 39.78], [-4.56, 3.53, 38.69], [-1.89, 4.42, 38.69], [-2.78, 2.64, 37.6], [-3.66, 5.32, 35.0], [-4.55, 3.53, 33.87], [-1.89, 4.42, 33.9], [-2.76, 2.65, 32.83], [-1.89, 8.89, 53.95], [-2.78, 7.11, 52.86], [-0.11, 8.0, 52.86], [-1.0, 6.22, 51.76], [-1.89, 8.87, 49.1], [-2.78, 7.09, 48.01], [-0.11, 7.98, 48.0], [-1.0, 6.2, 46.91], [-1.89, 8.87, 44.44], [-2.78, 7.09, 43.35], [-0.11, 7.98, 43.35], [-1.0, 6.2, 42.25], [-1.89, 8.87, 39.78], [-2.78, 7.09, 38.69], [-0.11, 7.98, 38.69], [-1.0, 6.2, 37.6], [-1.88, 8.88, 34.99], [-2.79, 7.11, 33.86], [-0.11, 7.98, 33.87], [-0.99, 6.2, 32.83]], "relaxed_positions_A": [[-3.56, 3.56, 6.53], [-1.78, 5.35, 6.77], [-1.78, 5.35, 8.59], [-1.78, 5.34, 10.41], [-3.56, 3.56, 10.62], [-1.78, 5.34, 12.78], [0.0, 7.13, 13.0], [-3.56, 3.56, 14.82], [-3.56, 3.56, 16.65], [-1.78, 5.34, 16.86], [-3.56, 3.56, 19.05], [-1.78, 5.34, 19.26], [-1.78, 5.34, 21.09], [-1.78, 5.34, 22.91], [-3.56, 3.56, 23.13], [-1.78, 5.34, 25.31], [-0.0, 7.12, 25.51], [-3.58, 3.57, 27.34], [-3.59, 3.56, 29.16], [-1.78, 5.35, 29.42], [-3.56, 7.13, 6.53], [-1.78, 8.91, 6.77], [-1.78, 8.91, 8.59], [-1.78, 8.91, 10.41], [-3.56, 7.13, 10.62], [-1.78, 8.91, 12.78], [-3.56, 3.56, 13.0], [-3.56, 7.13, 14.82], [-3.56, 7.13, 16.65], [-1.78, 8.91, 16.86], [-3.56, 7.13, 19.05], [-1.78, 8.91, 19.26], [-1.78, 8.91, 21.09], [-1.78, 8.91, 22.91], [-3.56, 7.13, 23.13], [-1.78, 8.91, 25.31], [-3.56, 3.56, 25.51], [-3.56, 7.11, 27.34], [-3.56, 7.12, 29.16], [-1.79, 8.9, 29.39], [-7.13, 3.56, 6.53], [-5.35, 5.35, 6.77], [-5.34, 5.35, 8.59], [-5.34, 5.34, 10.41], [-3.56, 10.69, 10.62], [-5.34, 5.34, 12.78], [-3.56, 7.13, 13.0], [-7.13, 3.56, 14.82], [-7.13, 3.56, 16.65], [-5.34, 5.34, 16.86], [-7.13, 3.56, 19.05], [-5.34, 5.34, 19.26], [-5.34, 5.34, 21.09], [-5.34, 5.34, 22.91], [-7.13, 3.56, 23.13], [-5.35, 5.34, 25.31], [-3.57, 7.12, 25.51], [3.55, 7.12, 27.34], [3.55, 7.11, 29.16], [-5.37, 5.33, 29.42], [0.0, 3.56, 6.53], [1.78, 5.35, 6.77], [1.78, 5.35, 8.59], [1.78, 5.34, 10.41], [0.0, 3.56, 10.62], [1.78, 5.34, 12.78], [3.56, 7.13, 13.0], [0.0, 3.56, 14.82], [0.0, 3.56, 16.65], [1.78, 5.34, 16.86], [0.0, 3.56, 19.05], [1.78, 5.34, 19.26], [1.78, 5.34, 21.09], [1.78, 5.34, 22.91], [0.0, 3.56, 23.13], [1.78, 5.34, 25.31], [-0.0, -0.0, 25.51], [-0.01, 3.56, 27.35], [-0.01, 3.56, 29.17], [1.79, 5.32, 29.42], [0.0, 7.13, 6.53], [-1.78, 1.78, 6.77], [-1.78, 1.78, 8.59], [-1.78, 1.78, 10.41], [0.0, 7.13, 10.62], [-1.78, 1.78, 12.78], [0.0, 3.56, 13.0], [0.0, 7.13, 14.82], [0.0, 7.13, 16.65], [-1.78, 1.78, 16.86], [0.0, 7.13, 19.05], [-1.78, 1.78, 19.26], [-1.78, 1.78, 21.09], [-1.78, 1.78, 22.91], [0.0, 7.13, 23.13], [-1.78, 1.78, 25.31], [-0.0, 3.56, 25.52], [0.01, 7.13, 27.34], [-0.0, 7.13, 29.16], [-1.81, 1.79, 29.42], [-0.09, 3.55, 53.71], [-0.99, 1.77, 52.61], [-5.44, 6.22, 52.61], [-6.33, 4.45, 51.51], [-0.1, 3.54, 48.85], [-0.99, 1.76, 47.76], [-5.44, 6.21, 47.76], [-6.33, 4.43, 46.66], [-0.1, 3.54, 44.19], [-0.99, 1.76, 43.1], [-5.44, 6.21, 43.1], [-6.33, 4.43, 42.01], [-0.1, 3.54, 39.53], [-0.99, 1.76, 38.44], [-5.44, 6.21, 38.44], [-6.33, 4.43, 37.35], [-0.1, 3.54, 34.95], [-0.97, 1.75, 33.85], [-5.43, 6.23, 33.85], [-6.34, 4.44, 32.76], [1.69, 7.12, 53.71], [0.79, 5.34, 52.61], [-3.66, 9.79, 52.61], [-4.55, 8.01, 51.51], [1.69, 7.1, 48.85], [0.79, 5.32, 47.76], [-3.66, 9.77, 47.76], [-4.55, 7.99, 46.66], [1.69, 7.1, 44.19], [0.79, 5.32, 43.1], [-3.66, 9.77, 43.1], [-4.55, 7.99, 42.01], [1.69, 7.1, 39.53], [0.79, 5.32, 38.44], [-3.66, 9.77, 38.44], [-4.55, 7.99, 37.35], [1.69, 7.1, 34.94], [0.78, 5.33, 33.85], [-3.65, 9.79, 33.81], [-4.56, 7.99, 32.76], [-3.66, 5.34, 53.71], [-4.55, 3.55, 52.61], [-1.88, 4.44, 52.61], [-2.77, 2.66, 51.51], [-3.66, 5.32, 48.85], [-4.55, 3.54, 47.76], [-1.88, 4.43, 47.76], [-2.77, 2.65, 46.66], [-3.66, 5.32, 44.19], [-4.55, 3.54, 43.1], [-1.88, 4.43, 43.1], [-2.77, 2.65, 42.01], [-3.66, 5.32, 39.53], [-4.55, 3.54, 38.44], [-1.88, 4.43, 38.44], [-2.77, 2.65, 37.35], [-3.66, 5.32, 34.94], [-4.53, 3.53, 33.81], [-1.88, 4.41, 33.85], [-2.75, 2.65, 32.76], [-1.87, 8.9, 53.71], [-2.77, 7.12, 52.61], [-0.1, 8.01, 52.61], [-0.98, 6.23, 51.51], [-1.88, 8.88, 48.85], [-2.77, 7.1, 47.76], [-0.1, 7.99, 47.76], [-0.99, 6.21, 46.66], [-1.88, 8.88, 44.19], [-2.77, 7.1, 43.1], [-0.1, 7.99, 43.1], [-0.99, 6.21, 42.01], [-1.88, 8.88, 39.53], [-2.77, 7.1, 38.44], [-0.1, 7.99, 38.44], [-0.99, 6.21, 37.35], [-1.88, 8.88, 34.92], [-2.78, 7.11, 33.81], [-0.11, 7.98, 33.82], [-0.98, 6.2, 32.76]], "largest_force_eV_per_A": 0.029}, "notes_on_the_results": {"warnings": ["r²SCAN all but closes SnO's gap, so its edges are less sure.", "In r²SCAN's narrower gaps the two crystals' bands overlap, so charge that passes between them may make the offsets too small."]}, "run_times": ["structure search with the learned potential PET-MAD and D3 (180 atoms): 321 s on 16 vCPUs (AMD EPYC).", "r²SCAN+rVV10 potentials and edges of a bulk crystal in our DFT code, 2 runs (4 to 5 atoms): 7 s each on 16 vCPUs (Intel Xeon).", "HSE06 band edges of a bulk crystal in our DFT code, 2 runs (4 to 5 atoms): 6 to 8 s each on 16 vCPUs (AMD EPYC).", "r²SCAN+rVV10 relaxation of a slab in our DFT code, 3 runs (80 to 180 atoms): 67 to 487 s each on 16 vCPUs (AMD EPYC, Intel Xeon).", "r²SCAN+rVV10 single point of a slab in our DFT code (180 atoms): 376 s on 60 vCPUs (Intel Xeon).", "r²SCAN+rVV10 single point of a slab in our DFT code, 2 runs (80 to 100 atoms): 97 to 117 s each on 16 vCPUs (Intel Xeon)."]}